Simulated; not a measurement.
{"formula": "Li3NpN3", "space_group": "Pm-3m", "property": "Bader charges", "method": {"name": "r²SCAN, with Bader's analysis of the density", "program": "our DFT code", "known_error": "In our tests on over 100 crystals, our DFT code's and VASP's mean charges of an element differed by 0.01 e in the median, and by about 0.3 e at most, in perchlorates, where our DFT code's match a calculation with all the electrons."}, "notes": ["A Bader charge is not an oxidation state: in a salt it's usually smaller, and in an alloy it also counts how the atoms share the space.", "Our own script averages the atoms' charges, and gives any maximum of the density on a bond between two like atoms of a non-metal or metalloid to those atoms.", "The values leave out spin–orbit coupling.", "The remaining notes are on the crystal's structure and ground state.", "A partly filled 5f shell has several states in r²SCAN, and a calculation can end in one that is up to 0.1 eV per atom above the lowest, with another gap and another ranking of the magnetic orders.", "The ground state's moments on neptunium are the spins alone, without the orbital moments that spin–orbit coupling brings. The real moments on neptunium, and their order, may be quite different, or they may vanish.", "r²SCAN puts the filled 5f levels of neptunium too high and the empty ones too low, so the real gap may be much wider than r²SCAN's.", "With spin–orbit coupling a gap in r²SCAN is usually too narrow, so it needn't be nearer the real one than the gap without.", "r²SCAN can choose the wrong magnetic order, or give one to a crystal that really has none."], "values": {"mean_charges_e": {"Li": 0.87, "Np": 2.31, "N": -1.64}, "mean_basin_volumes_Å3": {"Li": 3.5, "Np": 14.7, "N": 18.4}}, "structure": {"cell": {"a": 4.314}, "sites": [["Li", "3c", 0, 0.5, 0.5], ["Np", "1a", 0, 0, 0], ["N", "3d", 0.5, 0, 0]], "relaxed_in": "r²SCAN", "starting_structure": "a guess, made by putting other elements into another crystal's structure, and relaxing or resizing it with learned potentials"}, "ground_state": {"method": "r²SCAN", "program": "our DFT code", "energy_above_hull_meV_per_atom": 0, "magnetic_order": "antiferromagnetic"}, "run_times": {"this_property": ["Our DFT code, r²SCAN single point with Bader charges (14 atoms, 6×6×6 k-mesh, spin-polarised): 26 s on 4 vCPUs (Intel Xeon)."]}}